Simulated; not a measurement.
{"formula": "TiP2O7", "space_group": "C2/c", "property": "band gap", "method": {"name": "HSE06, without phonons or spin–orbit coupling, but for the values that name the coupling", "program": "dft"}, "notes": ["HSE06's band edges were sought on its k-mesh, at points where the ground state's bands lie at or near their edges, and where its own levels pointed to a narrower gap. So a place that symmetry doesn't fix is usually taken from those bands, and is only rough.", "Coordinates of k are in the reciprocal axes of the conventional cell."], "values": {"band_gap_eV": 4.59, "gap_type": "indirect", "valence_top_at": "near k = (0.13, 0, 0.25)", "conduction_bottom_at": "Γ", "least_direct_gap_eV": 4.63, "least_direct_gap_at": "Γ", "band_gap_with_spin_orbit_eV": 4.59}, "structure": {"cell": {"a": 6.644, "b": 7.738, "c": 9.056, "beta": 103.17}, "sites": [["Ti", "4a", 0, 0, 0], ["P", "8f", 0.1886, 0.3653, 0.2001], ["O", "4e", 0, 0.4592, 0.25], ["O", "8f", 0.1099, 0.1941, 0.1284], ["O", "8f", 0.1471, 0.1575, 0.6536], ["O", "8f", 0.2416, 0.0146, 0.9105]], "relaxed_in": "r²SCAN", "starting_structure": "a guess, made by putting other elements into another crystal's structure, and relaxing or resizing it with learned potentials"}, "ground_state": {"method": "r²SCAN", "program": "dft", "energy_above_hull_meV_per_atom": 17, "band_gap_eV": 3.29, "magnetic_order": "none"}, "notes_on_the_results": {"notes": ["At their nearest, the two edges' k-points lie 0.24 Å⁻¹ apart.", "Spin–orbit coupling doesn't change the gap in r²SCAN on this structure, and so is taken not to change HSE06's.", "The remaining notes are on the crystal's structure and ground state.", "The crystal lies 17 meV per atom above another structure of this formula, one built by analogy with a form of TiAs₂O₇, in space group P2_1/c."], "on_the_method": {"known_error": "In our tests on 35 oxides of early transition metals to which it gave over 4 eV, HSE06's gap was always wider than the measured one, mostly an edge of absorption, by 1.0 eV on average."}}, "run_times": {"this_property": ["HSE06 single point with band energies (20 atoms, 30 k-points, bands at 7 k-points): 17 s on 16 vCPUs (AMD EPYC).", "r²SCAN+SOC single point with band energies (20 atoms, 45 k-points, with a search for the band edges over many further k-points): 18 s on 16 vCPUs (AMD EPYC).", "Together these used 9.3 vCPU-minutes.", "Of these, the runs added for a study of the band edges with spin–orbit coupling (methods run: r²SCAN+SOC) used 4.8 vCPU-minutes.", "A calculation may also rest on runs that weren't added for it."]}}